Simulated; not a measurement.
{"property": "migration barrier, by several methods", "host": "GaAs", "host_structure": "zinc-blende", "defect": "interstitial Hf", "charge": 2, "unpaired_electrons": 2, "definition": "The highest point of the lowest path that was found on which the guest can travel without end in at least one direction, counted from the defect's lowest form (a form is a relaxed local minimum), at a fixed charge and spin. As for diffusion in equilibrium, the path needn't pass through that form, though a guest that starts there has to get out of it first. The guest may take a host atom's site while that atom stays beside it (within 3.3 Å for the lowest form, unless the path has a lower one, and about 4.7 Å on the way, or 0.3 Å more in the larger cell). It leaves out the energy to form the defect, and any trapping at others. That path is r²SCAN's, for travel in all three dimensions. A rough first look in r²SCAN tried the charges +2, +1 and 0. This one was taken as the lowest of those over part of the gap. It needn't be the stable one at a given Fermi level.", "in_every_method": "The structures are r²SCAN's, in fixed supercells on the host's r²SCAN lattice, and the other methods' values are at those. A method shares the doubts of those that it builds on. There is no zero-point, thermal or spin–orbit term, and the two functionals have no added dispersion term. The number of unpaired electrons is held. A charged cell has a uniform background, and no correction, which would nearly cancel in a barrier.", "check_against_measurements": "The measured barriers were of guests and vacancies, mostly in silicon, all under 2.1 eV, and none of a halogen. RPA+ and CCSD(T) came no nearer than r²SCAN. The search can miss a lower form or path, which no later method would mend, and a measured barrier can include trapping or be along a harder direction.", "methods": [{"method": "r²SCAN", "program": "dft", "how": "Plane-wave PAW DFT, on the host's r²SCAN lattice, with the supercell fixed and all atoms free. Forms were relaxed from many starts and joined by climbing-image elastic bands, in r²SCAN at 420 eV, in 64 sites with 2×2×2 k-points. The search then went on from its low forms and hops in 216 sites with one mean-value k-point. In all it took 142 relaxations and 84 bands in r²SCAN. r²SCAN's barrier is from single points on the deciding structures, at 520 eV with 2×2×2 k-points. Those runs were made earlier, and aren't among the times below.", "known_error": "It missed 20 measured barriers in covalent semiconductors by 0.11 eV on average (at worst 0.75 too low).", "doubts": ["Some of these results are doubtful; see the notes after them."], "barrier_eV": 1.65, "notes_on_the_results": {"doubts": ["The search reached its limit of time before it had tried every likely hop, so a lower path is likelier than usual.", "If the spin changes on the way, to 0 unpaired electrons, the barrier in r²SCAN could be as low as 0.98 eV. The crossing between the spins wasn't calculated.", "If the spin changes on the way, to 0 unpaired electrons, the barrier in HSE06 could be as low as 1.01 eV. The crossing between the spins wasn't calculated. That was in the earlier runs, in which HSE06 also relaxed the structures."]}}, {"method": "HSE06", "program": "dft", "how": "r²SCAN's value, plus the change from r²SCAN to HSE06 in self-consistent single points, in 64 sites at 520 eV with 2×2×2 k-points.", "known_error": "It missed 20 measured barriers in covalent semiconductors by 0.14 eV on average (at worst 0.76 too low).", "barrier_eV": 1.77}, {"method": "RPA+ on r²SCAN's orbitals", "program": "dft", "how": "r²SCAN's value, plus the change from r²SCAN to exact exchange with random-phase correlation and a local short-range correction, evaluated once on r²SCAN's orbitals. That is for the whole cell of 64 sites at 500 eV, without the cores' correlation, at the one k-point (½, ½, 0).", "known_error": "It missed 19 measured barriers in covalent semiconductors by 0.11 eV on average (at worst 0.78 too low). Another k-point moved its change by up to 0.24 eV in a test with a small gap, and by 0.03 or less in four others.", "barrier_eV": 1.73, "each_run_with_its_scf": ["60.7 minutes on 60 vCPUs, with 34 GiB", "46.5 minutes on 60 vCPUs, with 34 GiB"]}, {"method": "RPA+ on HSE06's orbitals", "program": "dft", "how": "HSE06's value, plus the change from HSE06 to exact exchange with random-phase correlation and a local short-range correction, evaluated once on HSE06's orbitals. That is for the whole cell of 64 sites at 500 eV, without the cores' correlation, at the one k-point (½, ½, 0).", "known_error": "It missed 20 measured barriers in covalent semiconductors by 0.11 eV on average (at worst 0.77 too low). Other k-points moved its change by up to 0.05 eV in five hops in Si and Ge.", "barrier_eV": 1.73, "each_run_with_its_scf": ["74.7 minutes on 60 vCPUs, with 49 GiB", "33.1 minutes on 60 vCPUs, with 49 GiB"]}, {"method": "CCSD(T) embedded in RPA+", "program": "dft", "how": "The value in RPA+ on HSE06's orbitals, plus the change when coupled cluster with singles, doubles and perturbative triples replaces it for a region around the defect, in the same cell and at the same k-point. It keeps about 8 to 11 virtual natural orbitals for each occupied one, with an MP2 correction for more. The rest of the crystal stays in RPA+.", "known_error": "It missed 20 measured barriers in covalent semiconductors by 0.11 eV on average (at worst 0.73 too low). A larger region or more virtual orbitals moved it by up to 0.03 eV in five simple closed-shell hops.", "why_null": "It wasn't run, since a region of whole shells, with all the nearest neighbours of the atoms that change, would have over about 33 occupied orbitals, the limit that was set for these machines' memory.", "barrier_eV": null}], "structures": {"about": "r²SCAN's places in the smaller cell, in Å, of the atoms near the change, at the minimum and then at the saddle, where like atoms are paired by nearness. The saddle needn't lie beside the minimum, so the arrows needn't show a single hop, and an atom's periodic image may be nearer to the guest than the place that is shown.", "unit_cell_ang": [[5.667, 0.0, 0.0], [0.0, 5.667, 0.0], [0.0, 0.0, 5.667]], "supercell_ang": [[0.0, -11.334, 0.0], [-11.334, 0.0, 0.0], [0.0, 0.0, -11.334]], "atoms": ["Hf 0.00 0.00 0.00 → -0.76 -0.79 0.61", "As -2.82 0.02 0.02 → -3.06 0.18 0.04", "As 0.02 -2.92 -0.01 → 0.21 -3.08 0.03", "As -0.02 0.01 2.80 → 0.06 0.04 2.92", "Ga -1.47 -1.57 -1.57 → -1.48 -1.51 -1.80", "Ga 1.57 1.47 -1.58 → 1.34 1.31 -1.37", "Ga 1.59 -1.59 1.47 → 1.74 -1.60 1.50", "Ga -1.60 1.60 1.58 → -1.57 1.71 1.51", "As -0.02 2.81 0.02 → -0.02 2.84 0.00", "As 2.92 -0.02 -0.01 → 2.87 -0.05 -0.01", "As 0.01 -0.01 -2.92 → 0.02 -0.01 -2.96"]}, "run_times": ["r²SCAN single point, in the DFT code, 2 runs (65 atoms): 68 to 97 s each on 16 vCPUs (AMD EPYC).", "HSE06 single point, in the DFT code, 2 runs (65 atoms): 649 to 1,049 s each on 16 vCPUs (AMD EPYC).", "RPA+ single point on r²SCAN's orbitals, in the DFT code, 2 runs (65 atoms): 2,789 to 3,642 s each on 60 vCPUs (Intel Xeon).", "RPA+ single point on HSE06's orbitals, in the DFT code, 2 runs (65 atoms): 1,985 to 4,480 s each on 60 vCPUs (AMD EPYC, Intel Xeon)."]}